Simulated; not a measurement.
{"formula": "Ba2Ag8Se7", "space_group": "Pmn2_1", "property": "orbital make-up of the electronic states", "method": {"name": "r²SCAN, with Löwdin's projections of the states", "program": "our DFT code", "known_error": "In our tests on 61 crystals, our DFT code and VASP agreed within 0.05 eV on a centre and 1 point on a share nine times in ten, but another choice of orbitals often changes a share by 10 to 60% of itself, and typically moves a centre by 0.1 eV, or by 0.3 for an early metal's d and 0.7 for a metal's p."}, "notes": ["Our DFT code projects the states on free atoms' orbitals, made orthogonal by Löwdin's method, and our own script averages over energy, so counts and shares are approximate.", "A shell's centre is the mean energy of the middle 80% of its filled states, over all its element's atoms, and its marks are the means around their 10% and 90% points. Its count includes its share of the bonds, so a formally empty shell has one too.", "Energies are from the valence-band top, and states are counted down to −12 eV, or −17 for Ba 5p and Se 4p. A shell may have gaps between its marks, so its centre is a mean and needn't be a level. Weight in a distant band can pull a mark far out, and the centre too.", "The shares of the highest filled and the lowest empty state are means over any states that are degenerate with them. Those within 0.3 eV can differ, since a flatter band nearby can outweigh that state.", "The rest of the states lies in shells that aren't named, such as most elements' outer s, or in no orbital, as between the atoms. At the lowest empty state it is so large that the named shells are a poor description. Most metals' empty p shells aren't projected on, so their neighbours' counts and shares take in part of that weight.", "The empty d shell of Ba is projected on for the shares, and not for the counts.", "The d shell of Ba is wide enough to take in part of the neighbours' states, so its weight in the filled states can be too high.", "These states are calculated without spin–orbit coupling, which would split Ba 5p and Se 4p.", "The remaining notes are on the crystal's structure and ground state.", "r²SCAN puts Cu's and Ag's filled d levels too high, so such a compound's gap is typically 0.6 to 1.1 eV too narrow, and can close."], "structure": {"cell": {"a": 16.35, "b": 11.359, "c": 4.524}, "sites": [["Ag", "2a", 0, 0.0765, 0], ["Ag", "2a", 0, 0.6879, 0.1223], ["Ag", "4b", 0.1045, 0.9805, 0.4897], ["Ag", "4b", 0.1462, 0.7149, 0.4759], ["Ag", "4b", 0.2118, 0.8689, 0.9825], ["Ba", "4b", 0.1357, 0.3787, 0.9885], ["Se", "2a", 0, 0.286, 0.4804], ["Se", "2a", 0, 0.5028, 0.5044], ["Se", "2a", 0, 0.8074, 0.6361], ["Se", "4b", 0.1569, 0.0811, 0.0024], ["Se", "4b", 0.2193, 0.644, 0.9869]], "relaxed_in": "r²SCAN", "starting_structure": "a guess, made by putting other elements into another crystal's structure, and relaxing or resizing it with learned potentials"}, "values": {"filled_shells": {"Ag 4d": {"electrons_per_atom": 9.8, "centre_eV": -3.87, "lower_mark_eV": -5.0, "upper_mark_eV": -2.4}, "Ba 5p": {"electrons_per_atom": 6.0, "centre_eV": -13.07, "lower_mark_eV": -13.7, "upper_mark_eV": -12.3}, "Se 4p": {"electrons_per_atom": 4.9, "centre_eV": -2.73, "lower_mark_eV": -5.2, "upper_mark_eV": -0.8}}, "shares_within_0.3_eV_of_the_valence_band_top_percent": {"Se 4p": 68, "Ag 4d": 25, "Ba 5d": 2, "the rest": 5}, "shares_within_0.3_eV_of_the_conduction_band_bottom_percent": {"Se 4p": 56, "Ag 4d": 5, "Ba 5d": 2, "the rest": 37}, "shares_of_the_highest_filled_state_percent": {"Se 4p": 71, "Ag 4d": 24, "Ba 5d": 2, "the rest": 3}, "shares_of_the_lowest_empty_state_percent": {"Se 4p": 52, "Ag 4d": 3, "Ba 5d": 1, "the rest": 44}}, "ground_state": {"method": "r²SCAN", "program": "our DFT code", "energy_above_hull_meV_per_atom": 0, "magnetic_order": "none"}, "notes_on_the_results": {"notes": ["The highest energy at which Ba 5p holds most of the states is −12.68 eV, and the next band begins 0.25 eV above that."]}, "run_times": {"this_property": ["Our DFT code, r²SCAN single point with density of states, 2 runs (34 atoms, 63 k-points, 240-point k-mesh for the density of states): 8.8 to 12 min each on 16 vCPUs (Intel Xeon).", "Of these, the runs added for the analysis of the shells (methods run: r²SCAN) used 2.3 vCPU-hours.", "Of these, the runs added for the analysis of the band edges (methods run: r²SCAN) used 3.3 vCPU-hours.", "A calculation may also rest on runs that weren't added for it."]}}